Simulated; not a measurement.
{"series": "The 180° wall on (010), with the tetragonal pattern reversed and the polar layers in register, which is locally Pbca, moving so that the threefold oxygens pass through the cations' plane, into the next tetrahedron along c, in HfO₂, with Si in place of Hf, neutral, at (0, 0, 0) of the non-polar parent's cell", "what_changes": "the biaxial strain", "about": "These values are gathered from the members' own records, and the series may have further members that aren't given here. A pair of members is compared in the methods that have both. The methods disagree on it if two put it in opposite orders, each by more than any stated margin, and it's otherwise too close to tell if one is within that margin. Signs are counted likewise. A percentage is null where the mean size is within the margin. Agreement between methods doesn't show that they're right.", "quantities": [{"quantity": "the defect's binding energy to the wall, in eV", "methods_and_checks": ["Plane-wave PAW DFT at 0 K in the DFT code. The structures are r²SCAN+rVV10's, and the other methods are single points on those, scaled to their own lattices. No measured binding energy was found. In cells of 1.5 to 2.25 times the area, those of 54 cases in wurtzites changed on average by 7% of their mean size (one more took another form), three in PbTiO₃ by 27% and nine in HfO₂ by 23%."], "members": [{"member": "−2%", "LDA": 0.016}, {"member": "0%", "r²SCAN+rVV10": 0.01, "r²SCAN": 0.009, "PBEsol": 0.01, "LDA": 0.011, "HSE06": 0.007}, {"member": "+1%", "r²SCAN": -0.005, "PBEsol": -0.003, "LDA": -0.002, "HSE06": -0.005}]}, {"quantity": "the barrier of the step through the defect, as the mean of its two directions, less the clean wall's, in eV", "methods_and_checks": ["Plane-wave PAW DFT at 0 K in the DFT code. The structures are r²SCAN+rVV10's, and the other methods are single points on those, scaled to their own lattices. These barriers are for a periodic cell, and none has been checked against a measurement. In AlN eight defects' effects on one changed by 100% of their mean size, on average, in a cell of twice the area."], "members": [{"member": "−2%", "note": "Band 2 has more humps than its images resolve, so a lower form or path may have been missed.", "r²SCAN+rVV10": -0.177, "r²SCAN": -0.194, "PBEsol": -0.201, "LDA": -0.235, "HSE06": -0.242}, {"member": "0%", "r²SCAN+rVV10": -0.177, "r²SCAN": -0.195, "PBEsol": -0.203, "LDA": -0.231, "HSE06": -0.242}, {"member": "+1%", "note": "Band 2 has more humps than its images resolve, so a lower form or path may have been missed.", "r²SCAN+rVV10": 0.084, "r²SCAN": 0.06, "PBEsol": 0.116, "LDA": 0.13, "HSE06": 0.039}], "agreement": {"margin": 0.02, "all methods": {"on_each_member's_sign": {"agree": 3, "disagree": 0}, "on_each_pair's_order": {"agree": 2, "disagree": 0, "too_close_to_tell": 1}}, "r²SCAN against r²SCAN+rVV10": {"on_each_member's_sign": {"agree": 3, "disagree": 0}, "on_each_pair's_order": {"agree": 2, "disagree": 0, "too_close_to_tell": 1}, "mean_difference": -0.0197, "mean_absolute_difference_as_percent_of_the_mean_size": 13.5, "mean_absolute_difference_in_changes_between_members_as_percent_of_their_mean_size": 2.7}, "PBEsol against r²SCAN+rVV10": {"on_each_member's_sign": {"agree": 3, "disagree": 0}, "on_each_pair's_order": {"agree": 2, "disagree": 0, "too_close_to_tell": 1}, "mean_difference": -0.006, "mean_absolute_difference_as_percent_of_the_mean_size": 18.7, "mean_absolute_difference_in_changes_between_members_as_percent_of_their_mean_size": 22.2}, "LDA against r²SCAN+rVV10": {"on_each_member's_sign": {"agree": 3, "disagree": 0}, "on_each_pair's_order": {"agree": 2, "disagree": 0, "too_close_to_tell": 1}, "mean_difference": -0.022, "mean_absolute_difference_as_percent_of_the_mean_size": 36.1, "mean_absolute_difference_in_changes_between_members_as_percent_of_their_mean_size": 39.8}, "HSE06 against r²SCAN+rVV10": {"on_each_member's_sign": {"agree": 3, "disagree": 0}, "on_each_pair's_order": {"agree": 2, "disagree": 0, "too_close_to_tell": 1}, "mean_difference": -0.0583, "mean_absolute_difference_as_percent_of_the_mean_size": 40.0, "mean_absolute_difference_in_changes_between_members_as_percent_of_their_mean_size": 7.7}}}, {"quantity": "the highest climb to pass the defect, in the harder direction, less the clean wall's barrier, in eV", "methods_and_checks": ["Plane-wave PAW DFT at 0 K in the DFT code. The structures are r²SCAN+rVV10's, and the other methods are single points on those, scaled to their own lattices. These barriers are for a periodic cell, and none has been checked against a measurement. In AlN eight defects' effects on one changed by 100% of their mean size, on average, in a cell of twice the area."], "members": [{"member": "−2%", "note": "Band 2 has more humps than its images resolve, so a lower form or path may have been missed.", "r²SCAN+rVV10": 0.362, "r²SCAN": 0.37, "PBEsol": 0.31, "LDA": 0.286, "HSE06": 0.369}, {"member": "0%", "r²SCAN+rVV10": 0.402, "r²SCAN": 0.414, "PBEsol": 0.354, "LDA": 0.335, "HSE06": 0.419}, {"member": "+1%", "note": "Band 2 has more humps than its images resolve, so a lower form or path may have been missed.", "r²SCAN+rVV10": 0.612, "r²SCAN": 0.658, "PBEsol": 0.488, "LDA": 0.432, "HSE06": 0.666}], "agreement": {"margin": 0.02, "all methods": {"on_each_member's_sign": {"agree": 3, "disagree": 0}, "on_each_pair's_order": {"agree": 3, "disagree": 0}}, "r²SCAN against r²SCAN+rVV10": {"on_each_member's_sign": {"agree": 3, "disagree": 0}, "on_each_pair's_order": {"agree": 3, "disagree": 0}, "mean_difference": 0.022, "mean_absolute_difference_as_percent_of_the_mean_size": 4.8, "mean_absolute_difference_in_changes_between_members_as_percent_of_their_mean_size": 15.2}, "PBEsol against r²SCAN+rVV10": {"on_each_member's_sign": {"agree": 3, "disagree": 0}, "on_each_pair's_order": {"agree": 3, "disagree": 0}, "mean_difference": -0.0747, "mean_absolute_difference_as_percent_of_the_mean_size": 16.3, "mean_absolute_difference_in_changes_between_members_as_percent_of_their_mean_size": 30.4}, "LDA against r²SCAN+rVV10": {"on_each_member's_sign": {"agree": 3, "disagree": 0}, "on_each_pair's_order": {"agree": 3, "disagree": 0}, "mean_difference": -0.108, "mean_absolute_difference_as_percent_of_the_mean_size": 23.5, "mean_absolute_difference_in_changes_between_members_as_percent_of_their_mean_size": 45.2}, "HSE06 against r²SCAN+rVV10": {"on_each_member's_sign": {"agree": 3, "disagree": 0}, "on_each_pair's_order": {"agree": 3, "disagree": 0}, "mean_difference": 0.026, "mean_absolute_difference_as_percent_of_the_mean_size": 5.7, "mean_absolute_difference_in_changes_between_members_as_percent_of_their_mean_size": 18.8}}}]}